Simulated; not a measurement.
{"property": "nucleation of a metal on a surface: a small cluster, flat against heaped", "metal": "Rh", "atoms": 3, "substrate": "α-cristobalite SiO₂(101) with 4.9 F per nm²", "series": ["Rh clusters on α-cristobalite SiO₂(101) with 4.9 F per nm², by the number of atoms", "Clusters of 3 atoms on α-cristobalite SiO₂(101) with 4.9 F per nm², by the metal", "Clusters of 3 Rh atoms, by the substrate"], "slab": "The slab was cut from the bulk crystal, with two sheets of tetrahedra. Its lowest layers are held at the bulk's places, and their cut bonds are capped with H. Its top was annealed with the learned potential PET-MAD-S 1.6, and r²SCAN+rVV10 then chose among several forms. Its cell has 104 atoms.", "method": "Plane-wave PAW DFT, with a dipole correction, a 2×2 k-mesh and 0.03 eV of Gaussian smearing, from which the energies are extrapolated to none. r²SCAN+rVV10 (cutoff 570 eV) chose the structures. PBEsol (510 eV) and rev-vdW-DF2 (510 eV) relaxed those again wherever they give a value, with no wider search. All are on r²SCAN+rVV10's lattice. In the DFT code each final energy had a search for lower electronic states with collinear spins, which doesn't try every magnetic order. There is no spin–orbit, zero-point or thermal term, and no vibrations were calculated. The free atom is in each method's lowest state, which needn't be the real atom's.", "search": "The learned potentials PET-MAD-S v1.6.0 and PET-OMat-S v1.0.0 (with D3) and a third one relaxed 370 random, grown and altered starts, and any that split or came within 4.3 Å of its periodic image was dropped. r²SCAN+rVV10 at 450 eV on a 1×1 k-mesh shifted off Γ began to relax 20 of their low structures, and went on with 9, of which 5 had the full settings. A potential also chose some of the relaxations' steps, but every structure here ends on DFT's own forces (at most 0.06 eV/Å, or 0.08 in the other relaxed methods).", "definitions": "A cluster is heaped if an atom sits on top of others, or stands over 1.2 Å above one and clearly further from the slab, so an upright one counts. Any other is called flat, and can be tilted, puckered or even three-dimensional. Either may be a saddle. One under which a bond of the slab has parted counts apart, as reacted. Reactions, alloying and defects weren't searched for. But for their difference, the energies are of the lower of flat and heaped, and a positive binding is a gain.", "known_errors": "This method missed our own marks against measurements. In r²SCAN+rVV10, dimers' binding on metals had a median error of 47% (0.09 eV; always guessing the measured median gives 34%), too strong in 6 of 14, with the right sign in 10 of 11 changes over 0.1 eV. Lone atoms' binding, nearly all on metals, had a median error of 26% (0.53 eV; always guessing the measured median gives 15%), too strong in 21 of 26, with the right sign in 48 of 62 changes over 0.1 eV. Whether the flat cluster of six is the lower gave the observed wetting in 50 of 59 pairs, and wrongly said 'wets' in 9 and 'does not wet' in 0, while guessing that metals alone are wetted gets 50. No nitride, silica or passivated face was among these. A search of twice the effort from another seed, on 25 random pairs of this sort, ended over 0.1 eV lower for 8 of 129 structures and as much higher for 1 (by at most 1.2 eV, or 11% of that one's binding against free atoms). It found 6 forms that the first hadn't, and missed 3. With a denser mesh (and a metal one layer thicker) or a wider sheet, the binding per atom of 12 clusters of four against free atoms moved by at most 0.09 eV (2%). Heaped less flat moved by at most 0.11 eV (10% of its mean size), but for one case whose new search missed the lowest heap, by 2.0 eV.", "doubts": ["Some of these results are doubtful; see the notes after them."], "note": "Its flat form's atoms differ in height by 1.5 Å, so that form isn't a level layer.", "energies_eV": {"heaped less flat, for the whole cluster (positive if flat is lower)": {"r²SCAN+rVV10": 0.07, "PBEsol": 0.32, "rev-vdW-DF2": 0.0}, "binding per atom, against lone adatoms": {"r²SCAN+rVV10": 1.33, "PBEsol": 1.45, "rev-vdW-DF2": 1.53}, "binding of the last atom, against a lone adatom": {"r²SCAN+rVV10": 2.68, "PBEsol": 3.14, "rev-vdW-DF2": 2.8}, "energy per atom over the bulk metal": {"r²SCAN+rVV10": 3.59, "PBEsol": 3.79, "rev-vdW-DF2": 3.59}, "binding per atom, against free atoms": {"r²SCAN+rVV10": 2.2, "PBEsol": 2.89, "rev-vdW-DF2": 2.52}}, "agreement_on_the_sign": {"heaped less flat, for the whole cluster (positive if flat is lower)": "too close to tell, as a value is within 0.05 eV of zero", "binding per atom, against lone adatoms": "all 3 methods agree"}, "reacted_over_the_lowest_intact_in_r²SCAN+rVV10_eV": -0.6, "structures_in_r²SCAN+rVV10": {"surface_cell_ang": [[12.86, 0.0], [-2.05, 12.69]], "flat": {"shape": "planar", "raised_atoms": 0, "distances_between_neighbours_ang": [2.37, 2.41, 2.45], "each_atom's_nearest_in_the_slab_ang": ["O 2.33, Si 2.44, F 2.68", "Si 2.48", "F 2.00"], "heights_over_the_clean_slab's_highest_atom_but_H_ang": [-0.46, 0.31, 1.08], "largest_move_of_a_slab_atom_but_H_ang": 1.59, "bader_charge_e": 0.41, "atoms'_Hirshfeld_moments_muB": [0.6, 0.7, -0.3], "moment_of_the_cell_muB": 1.0, "highest_filled_and_lowest_empty_level_on_the_mesh_from_the_vacuum_eV": [-5.21, -4.22], "binding_within_the_cluster_lifted_off_and_frozen_eV": 5.67, "binding_of_that_frozen_cluster_to_the_slab_eV": 0.93, "distance_to_its_periodic_image_ang": 10.7, "atoms_from_its_middle_ang": ["Rh -0.46 1.06 -0.77", "Rh -0.72 -1.16 0.00", "Rh 1.18 0.10 0.77"], "nearest_slab_atoms_ang": ["F 2.12 -0.38 -0.93", "O -2.22 1.08 -2.30", "Si 0.60 -0.72 -2.05", "F 0.39 3.56 -0.33", "O 0.84 2.84 -2.74", "O -0.82 -1.10 -2.96", "O -3.21 -1.30 -1.72", "O 1.30 0.28 -3.21", "Si -2.29 -0.50 -2.80", "F -3.10 2.98 -0.82", "O 1.37 -2.16 -2.31", "F 4.32 0.65 -0.17", "Si -3.15 2.41 -2.29"]}, "heaped": {"shape": "planar", "raised_atoms": 1, "distances_between_neighbours_ang": [2.33, 2.34, 2.36], "each_atom's_nearest_in_the_slab_ang": ["F 2.44", "O 2.49, F 2.70", "F 3.44"], "heights_over_the_clean_slab's_highest_atom_but_H_ang": [1.18, 0.62, 2.26], "largest_move_of_a_slab_atom_but_H_ang": 0.19, "bader_charge_e": 0.08, "atoms'_Hirshfeld_moments_muB": [1.0, 0.9, 1.1], "moment_of_the_cell_muB": 3.0, "highest_filled_and_lowest_empty_level_on_the_mesh_from_the_vacuum_eV": [-4.5, -3.64], "binding_within_the_cluster_lifted_off_and_frozen_eV": 5.63, "binding_of_that_frozen_cluster_to_the_slab_eV": 0.89, "distance_to_its_periodic_image_ang": 10.7, "atoms_from_its_middle_ang": ["Rh 1.06 0.82 -0.18", "Rh -1.13 0.17 -0.73", "Rh 0.07 -0.99 0.91"], "nearest_slab_atoms_ang": ["F 1.89 2.36 -1.88", "O -2.21 1.16 -2.75", "F -3.71 -0.34 -1.36", "Si -3.54 0.23 -2.82", "Si 1.76 1.67 -3.31", "O -1.13 -2.11 -3.20"]}, "reacted": {"shape": "planar", "distances_between_neighbours_ang": [2.39, 2.39, 2.4], "each_atom's_nearest_in_the_slab_ang": ["F 1.90", "Si 2.38, F 2.51", "Si 2.47, O 2.49, F 2.58"], "heights_over_the_clean_slab's_highest_atom_but_H_ang": [0.67, 0.28, -0.28], "slab_bonds_parted": {"F–Si": 1}, "largest_move_of_a_slab_atom_but_H_ang": 3.31, "bader_charge_e": 0.48, "atoms'_Hirshfeld_moments_muB": [-0.2, 0.3, 0.9], "moment_of_the_cell_muB": 1.0, "highest_filled_and_lowest_empty_level_on_the_mesh_from_the_vacuum_eV": [-5.65, -4.73], "distance_to_its_periodic_image_ang": 10.8, "atoms_from_its_middle_ang": ["Rh -0.75 -1.06 0.44", "Rh 1.38 -0.06 0.06", "Rh -0.63 1.13 -0.50"], "nearest_slab_atoms_ang": ["F -1.51 -2.76 0.05", "Si 0.30 -0.61 -1.99", "O -2.50 1.18 -2.16", "F 3.79 0.60 -0.22", "F 0.13 3.58 -0.29", "O 1.16 -2.01 -2.22", "O 0.53 2.98 -2.74", "O -1.15 -1.02 -2.73", "O 0.97 0.38 -3.17", "Si -2.62 -0.40 -2.66", "F -3.34 3.05 -0.66", "O 2.88 2.00 -2.15"]}}, "lone_adatom": {"binding_against_the_free_atom_eV": {"r²SCAN+rVV10": 0.87, "PBEsol": 1.44, "rev-vdW-DF2": 0.99}, "in_r²SCAN+rVV10": {"each_atom's_nearest_in_the_slab_ang": ["O 2.09, F 2.27"], "heights_over_the_clean_slab's_highest_atom_but_H_ang": [-0.81], "largest_move_of_a_slab_atom_but_H_ang": 0.54, "bader_charge_e": 0.11, "atoms'_Hirshfeld_moments_muB": [1.0], "moment_of_the_cell_muB": 1.0, "highest_filled_and_lowest_empty_level_on_the_mesh_from_the_vacuum_eV": [-5.4, -3.94]}}, "free_atom's_unpaired_electrons": {"r²SCAN+rVV10": 3.0, "PBEsol": 3.0, "rev-vdW-DF2": 3.0, "HSE06+D3(BJ)": 3.0}, "bulk_metal_cohesive_energy_eV": {"r²SCAN+rVV10": 5.79, "PBEsol": 6.67, "rev-vdW-DF2": 6.11}, "clean_slab_in_r²SCAN+rVV10": {"band_edges_from_the_vacuum_on_a_2x2_mesh_through_Gamma_eV": [-9.39, -2.32]}, "other_runs": "Those of the lone adatom, the clean slab and the other references are in this pair's record of two atoms, and each smaller cluster's in its own.", "notes_on_the_results": {"doubts": ["The lone adatom lies 0.8 Å below the slab's highest atom but H, and so in the surface or a hollow of it.", "With 2 and 3 Rh a reacted structure lies lower in r²SCAN+rVV10, so the intact ones that the energies use are only metastable."]}, "run_times": ["relaxations with a learned potential, and not DFT, 4 runs (107 atoms): 1 to 20 s each on one shared H100.", "search for a cluster's structures on the learned potential PET-MAD-S v1.6.0 (107 atoms): 868 s on 8 vCPUs (AMD EPYC).", "search for a cluster's structures on the learned potential PET-OMat-S v1.0.0 (107 atoms): 411 s on 8 vCPUs (Intel Xeon).", "r²SCAN+rVV10 points of a first look at a cluster, in the DFT code, 12 runs (107 atoms): 170 to 942 s each on 8 vCPUs (AMD EPYC, Intel Xeon).", "r²SCAN+rVV10 points of a first look at a cluster (first steps chosen on PET-MAD-S v1.6.0, corrected to them), in the DFT code, 3 runs (107 atoms): 363 to 545 s each on 8 vCPUs (Intel Xeon).", "r²SCAN+rVV10 points of a first look at a cluster (first steps chosen on PET-OMat-S v1.0.0, corrected to them), in the DFT code, 5 runs (107 atoms): 275 to 371 s each on 8 vCPUs (AMD EPYC, Intel Xeon).", "r²SCAN+rVV10 points that relax a cluster (first steps chosen on PET-MAD-S v1.6.0, corrected to them), in the DFT code, 3 runs (107 atoms): 160 to 410 s each on 8 vCPUs (AMD EPYC, Intel Xeon).", "r²SCAN+rVV10 points that relax a cluster, in the DFT code, 6 runs (107 atoms): 125 to 445 s each on 8 vCPUs (AMD EPYC, Intel Xeon).", "r²SCAN+rVV10 points that relax a cluster, with the search for lower states (first steps chosen on PET-MAD-S v1.6.0, corrected to them), in the DFT code, 2 runs (107 atoms): 327 to 800 s each on 16 vCPUs (AMD EPYC).", "r²SCAN+rVV10 points that relax a cluster, with the search for lower states, in the DFT code, 3 runs (107 atoms): 514 to 1,547 s each on 16 vCPUs (AMD EPYC, Intel Xeon).", "PBEsol points that relax a cluster, with the search for lower states (first steps chosen on PET-MAD-S v1.6.0, corrected to them), in the DFT code (107 atoms): 218 s on 16 vCPUs (AMD EPYC).", "rev-vdW-DF2 points that relax a cluster, with the search for lower states (first steps chosen on PET-MAD-S v1.6.0, corrected to them), in the DFT code (107 atoms): 496 s on 16 vCPUs (Intel Xeon).", "r²SCAN+rVV10 single points of a cluster lifted off its slab, with the search for lower states, in the DFT code, 2 runs (3 atoms): 194 to 338 s each on 8 vCPUs (AMD EPYC, Intel Xeon).", "PBEsol points that relax a cluster, with the search for lower states, in the DFT code (107 atoms): 363 s on 16 vCPUs (AMD EPYC).", "rev-vdW-DF2 points that relax a cluster, with the search for lower states, in the DFT code (107 atoms): 257 s on 16 vCPUs (AMD EPYC)."]}